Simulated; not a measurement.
{"reaction": "TiCl4 + SiCl2 → Ti(SiCl3)Cl3", "what": "Insertion in the gas: SiCl2 inserts into the Ti–Cl bond.", "about": "One reaction of two uncharged molecules in the gas. The first is a precursor for atomic layer or chemical vapour deposition, a fragment of one or the product of its earlier exchanges, and the other a co-reactant, etchant, by-product or radical that it may meet. Such reactions run where doses overlap, and are only analogues of those on a surface. The reaction was listed by rule, so the same pair may react faster in another way, and its molecules may never have been made. Each is taken as a monomer, though some, such as BH3 and many of Al's, dimerise. Formulas show which atoms are joined, and no multiple bonds.", "method": {"program": "PySCF 2.15.1, in Gaussian basis sets with density fitting. Elements beyond Kr have scalar-relativistic core potentials, and lighter ones no relativity.", "search": "The learned potential OrbMol-v2 searched each molecule's shapes, conformers and spins. It sought the path from random guesses with the bonds half made, and by drawing the free molecules together, and followed each saddle down on both sides. Isomers of one complex are taken to interconvert freely.", "structures": "The lowest few forms of each molecule and the lowest path's saddles were relaxed in ωB97X-D3(BJ), in def2-TZVP with def2-SVP on C and H. So were that path's intermediates, and the reactants' complex and the deepest one where the potential binds them by over 34 kJ/mol, in one whole spin. That functional also gave the harmonic vibrations (by finite differences), the dipoles, the Mayer bond orders and the Hirshfeld charges, whose free atoms are spherical, spin-restricted Hartree–Fock ones.", "energies": "Single points on those structures in def2-TZVPD, with no counterpoise correction. ωB97M-V is the main method, and each molecule has the spin that is lowest in it. Open shells are unrestricted, and so is a singlet saddle, pair's complex or molecule with a partly filled d shell, where ωB97X-D3(BJ) finds that lower. Those states were tested for stability only in that functional, from which the others start. The d⁰ molecules of Cr, Ru and Os were tested too, unless a doubt says otherwise, but are taken as open shells only where all four functionals prefer that by 8 kJ/mol or more, since exact exchange favours it. Other singlet molecules are restricted and untested. r²SCAN has no exact exchange, and usually puts barriers too low. Spin–orbit coupling is left out, but for the levels of free O, OH and halogen atoms, which are from separate first-order PBE0 runs in our DFT code.", "CCSD(T)": "On restricted Hartree–Fock orbitals with a frozen core, in def2-TZVPP, plus MP2's change on going to def2-QZVPP. It isn't extrapolated to a complete basis. Transition metals' outer s and p shells, and the d shells of Ga to Br and In to I, are correlated in these valence bases with no counterpoise correction, which overbinds their saddles and complexes (by up to 26 kJ/mol, or 39%, in a few tests in MP2).", "thermal_terms": "Ideal gases at 1 bar, of rigid rotors with unscaled harmonic vibrations, each in one conformer. The entropy of modes under about 100 cm⁻¹ is damped by Grimme's formula. All the methods share these terms.", "rates": "Transition-state theory from the free reactants over each saddle, with Eckart's tunnelling. That is in series with their meeting, as hard spheres 5 Å across, and with the products' parting, by detailed balance with such a meeting (or for a single product, with its falling apart at kT/h). They're forward rates, in the limit of high pressure, with any complex in a steady state. An error of 10 kJ/mol changes one eightfold at 300 °C. The shared entropies' error can be tenfold too, and isn't in the spread."}, "known_errors": ["Against measurements on small molecules, ωB97M-V missed three of our five marks. Its reaction enthalpies are off by 7 kJ/mol on average (8%) in 27 cases with no transition metal, which passed, and by 20 (24%) in 14 with one, which missed. Its 16 rates of abstraction are off threefold on average, which passed. Its 12 other rates are off twentyfold, and their changes between like cases by 106%, which missed. The worst are its only two of transition metals: Ti(NMe2)4 with NH3 is ten million times too slow, for no known reason, and Fe(CO)4 with H2, which changes spin, 20,000 times too fast. Its 20 activation energies are off by 7 kJ/mol (42%), which missed. In that order CCSD(T), which lacks that Ti case, is off by 6%, 16%, elevenfold, eightfold and 21%. Four more cases have no calculated rate. Nearly all the rates are of silanes and germanes, and none is of Mo, W, Ru, Rh or Ir, nor of an exchange between centres, a silylation, an addition to an oxo or a transfer of O.", "In 47 random cases with a rate, most of them small, a separate search from other random starts gave one over ten times higher in 1 (2%), by 300,000 times, and over ten times lower in 2.", "DFT refines only the potential's lowest saddle for a stage, unless that fails. "], "molecules": {"TiCl4": {"spin": "singlet", "reacting_bonds": ["Ti–Cl 2.16 Å, order 1.20"], "dipole_D": 0.0, "symmetry_number": 12}, "SiCl2": {"spin": "singlet", "dipole_D": 0.89, "symmetry_number": 2}, "Ti(SiCl3)Cl3": {"spin": "singlet", "reacting_bonds": ["Ti–Si 2.50 Å, order 0.92", "Si–Cl 2.03 Å, order 1.22"], "dipole_D": 1.36, "symmetry_number": 3}}, "the_parted_bond_in_the_product": "Ti–Cl 3.72 Å, order 0.05", "reaction_enthalpy_at_298_K_kJ_mol": {"ωB97M-V": -78.6, "PW6B95-D3(BJ)": -78.0, "PBE0-D3(BJ)": -90.4, "r²SCAN-D4": -78.7, "CCSD(T)": -76.0, "range": "14.4 kJ/mol, 18% of their mean size", "signs": "agree"}, "of_which_zero_point_kJ_mol": 5.1, "reaction_entropy_at_298_K_J_mol_K": -163.0, "ωB97M-V_reaction_free_energy_at_1_bar_kJ_mol": {"100 °C": -16.3, "200 °C": 2.0, "300 °C": 20.4, "400 °C": 39.0}, "paths": [{"whole_spin": "singlet", "tries": 240, "path": "The lowest found. A lower one may exist.", "stages": [{"saddle_between": "the reactants' complex and the product, by descents in DFT", "imaginary_mode_cm-1": "25i", "enthalpy_over_the_free_reactants_at_298_K_kJ_mol": {"ωB97M-V": -9.1, "PW6B95-D3(BJ)": -11.4, "PBE0-D3(BJ)": -13.3, "r²SCAN-D4": -8.8, "CCSD(T)": -5.8, "range": "7.5 kJ/mol, 77% of their mean size", "signs": "agree"}, "of_which_zero_point_kJ_mol": 1.5, "entropy_at_298_K_J_mol_K": -146.5, "parting": ["Ti–Cl 2.18 Å, order 1.10"], "forming": ["Ti–Si 4.00 Å, order 0.00", "Si–Cl 3.09 Å, order 0.10"], "charge_on_the_first_reactants_atoms_e": 0.07, "structure_Å": "Ti 0.00 0.00 0.00; Cl -0.56 -1.84 0.96; Cl 2.03 -0.18 -0.76; Cl -0.06 1.60 1.43; Cl -1.34 0.42 -1.63; Cl 5.28 -0.30 0.97; Si 3.46 -0.25 1.98; Cl 3.04 -2.28 2.12"}]}], "rates": {"°C": [100, 200, 300, 400], "log10_rate_constant_cm3_per_molecule_and_s": {"ωB97M-V": [-13.0, -13.2, -13.4, -13.5], "PW6B95-D3(BJ)": [-12.6, -13.0, -13.2, -13.3], "PBE0-D3(BJ)": [-12.4, -12.8, -13.0, -13.1], "r²SCAN-D4": [-13.0, -13.3, -13.4, -13.5], "CCSD(T)": [-13.4, -13.6, -13.7, -13.7], "range": [1.0, 0.8, 0.7, 0.6]}, "ωB97M-V_log10_chance_per_collision": [-3.4, -3.7, -3.9, -4.0], "ωB97M-V_limited_at_300_°C_by": "a saddle", "ωB97M-V_tunnelling_factor_at_the_highest_saddle": [1.0, 1.0, 1.0, 1.0]}, "doubts": ["A single product has to lose its energy in collisions, so at a reactor's low pressure the rate can be far lower, or the product may fall apart in another way.", "Some of these results are doubtful; see the notes after them."], "notes_on_the_results": {"doubts": ["DFT didn't confirm the potential's lowest saddle for a stage of the singlet path, so the one given is from its next, which was up to 39 kJ/mol higher.", "Its highest saddle lies below the free reactants in electronic energy, where transition-state theory overstates the rate. No barrier was sought on the way into the complex before it."]}, "run_times": ["search over shapes, conformers and spins, with the learned potential OrbMol-v2, 3 runs (3 to 8 atoms): 10 to 23 s each on 4 vCPUs (AMD EPYC, Intel Xeon).", "ωB97X-D3(BJ) relaxations and vibrations, and single points in four functionals, in PySCF (5 atoms): 186 s on 8 vCPUs (AMD EPYC).", "ωB97X-D3(BJ) relaxations and vibrations, and single points in four functionals, in PySCF (3 atoms): 74 s on 4 vCPUs (AMD EPYC).", "ωB97X-D3(BJ) relaxations and vibrations, and single points in four functionals, in PySCF (8 atoms): 507 s on 16 vCPUs (Intel Xeon).", "search for a reaction's path, with the learned potential OrbMol-v2, 2 runs (8 atoms): 107 to 430 s each on 16 vCPUs (AMD EPYC, Intel Xeon).", "ωB97X-D3(BJ) saddle search and vibrations, and single points in four functionals, in PySCF (8 atoms): 10,241 s on 16 vCPUs (AMD EPYC).", "CCSD(T) in a triple-zeta basis, and MP2 in that and a quadruple-zeta one, in PySCF, 2 runs (8 atoms): 2,582 to 2,913 s each on 16 vCPUs (AMD EPYC).", "CCSD(T) in a triple-zeta basis, and MP2 in that and a quadruple-zeta one, in PySCF (5 atoms): 423 s on 8 vCPUs (AMD EPYC).", "CCSD(T) in a triple-zeta basis, and MP2 in that and a quadruple-zeta one, in PySCF (3 atoms): 32 s on 4 vCPUs (AMD EPYC)."]}